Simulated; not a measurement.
{"formula": "Co4AlSe8", "space_group": "F-43m", "property": "magnetic ground state among collinear orders", "method": {"name": "r²SCAN", "program": "dft", "known_error": "On metals of V to Ni other than oxides and halides in our tests, it told rightly whether a magnet has a net moment or is an antiferromagnet in 82 of 96, made strong magnets' net moments 14% too large on average, and gave moments to 13 of 22 that have no magnetic order. Its competing phases and elements may have used any of our builds. Put on one zero, their energies agreed within 0.13 meV per atom in nine of ten, but about one magnetic run in fifty ended in another state."}, "structure": {"cell": {"a": 10.051}, "sites": [["Co", "16e", 0.3792, 0.3792, 0.3792], ["Al", "4a", 0, 0, 0], ["Se", "16e", 0.1376, 0.1376, 0.1376], ["Se", "16e", 0.6115, 0.6115, 0.6115]], "relaxed_in": "r²SCAN", "starting_structure": "a guess, made by putting other elements into a known structure and scaling its cell"}, "values": {"magnetic_order": "none", "kind_of_order_is_decided_in_this_method": true, "net_moment_μB_per_formula_unit": 0.0}, "ground_state": {"method": "r²SCAN", "program": "dft", "energy_above_hull_meV_per_atom": 43}, "notes_on_the_results": {"notes": ["No lower state came from starting with parallel or opposed spins.", "The ground state's Fermi level lies less than 0.1 eV below a gap of about 0.7 eV, with 1 hole between them for every 13 atoms."]}}